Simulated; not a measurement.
{"property": "local vibrational modes of a defect", "host": "SiGe, ordered as zinc blende (the real alloy is random)", "formula": "SiGe", "defect": "Ga on a site of Si paired with an interstitial H", "symbol": "Ga_Si–H_i", "charge": "0", "space_group_of_the_host": "F-43m", "series": ["Local modes of an interstitial H paired with another defect, in SiGe, ordered as zinc blende (the real alloy is random)", "Local modes of Ga_Si–H_i in SiGe, ordered as zinc blende (the real alloy is random), by charge", "Local modes of Ga_Si–H_i(0) across hosts"], "method": "Every value is calculated by DFT, and not measured, in the plane-wave PAW program VASP 6.6.1, and is in the meta-GGA r²SCAN unless it's under another method's name. The cell has 64 sites, on the lattice of r²SCAN in our DFT code, with a shifted 2×2×2 k-mesh, a cutoff of 500 eV and the PAW files Ga_d_GW, Ge_d, H_GW and Si. Each run began with a rough one in PBEsol. The form and spin that it starts from were the lowest at this charge in HSE06, in a search of many sites, shapes and spins in our DFT code, on an earlier build, in which this charge is stable for some Fermi levels. That leaves out states whose carrier spreads into the host's bands. Such a search misses a lower form in about 4% of cases. r²SCAN relaxed that start, and moved the light atom (H#1) by ±0.02 Å along three axes. The other force constants began as the perfect supercell's in r²SCAN, with guessed springs for new bonds. Those that a local mode needs were then calculated, by further moves along it, until at least 95% of it lay along calculated moves. That analysis is by our own code. To compare methods, r²SCAN, the screened hybrid HSE06 and the GGAs PBEsol and RPBE were each set to relax the defect in a cell of 64 sites with one k-point, and to move it there along the highest of those modes, up to three (only the highest of a degenerate set), allowing for a small change in their shape. All keep that one lattice. Each method's own would change its values. A stretch's anharmonic levels solve Schrödinger's equation on r²SCAN's curve along that mode alone. That leaves out its coupling to bends, rotation and the neighbours' own motion, which matters most for H between two atoms or in a strong hydrogen bond. There is no dispersion term, spin–orbit coupling, temperature or zero-point expansion of the lattice.", "lab_check": "For modes of H, r²SCAN passed a check against 43 measured lines, mostly stretches, in Si, Ge, III–V and II–VI compounds and oxides. Taking the anharmonic fundamental where one is given, it was 3.3% off on average and 12% at worst, and its changes between defects in one host were 15% off, with the right sign in all 61 that were over 3%. Ten of those stretches have only a harmonic value, which was 5% too high on average. With the same anharmonic shifts, HSE06 was about 4% off (mostly too high), PBEsol 6% (mostly too low) and RPBE 3%. Over both H and heavier atoms, 45 isotope shifts were 4.6% off. Most of the measured lines were read in abstracts, reviews and tables, and no mode in a gap of the host's bands was among them.", "known_error": "No larger cell was tried in this host. In silicon, a cell of this size with this k-mesh mostly gave wavenumbers up to 3% lower than one of 216 sites, and another structure for H beside Pt or Ag. Harder PAW files at 950 eV changed 115 defects' modes by 0.5% on average and 7% at most. Moving every atom changed three defects' by at most 0.2%. A mode near a band's edge can count as local in one cell and not in another, and one can be missed if it's weakly localised, above all in a gap, or if it lies mostly on a displaced neighbour. Under 1,000 cm⁻¹ HSE06's values, which come from its forces, are now and then rough. ", "definitions": "A local mode here lies outside the perfect crystal's phonon bands (over 1% above their top, or in a gap and 2.5% clear of them), and has at least 30% of its kinetic energy on the light atoms and their neighbours. The defect's other atoms may have modes of their own, which are given apart, and only where they were calculated and lie over 2% above the bands. The point group is that of the atoms within about 3 Å of the defect, to 0.05 Å. Modes that it makes degenerate are given as one, at their mean, since the cell's shape and its k-points can split them, and can lower the point group too. Wavenumbers are harmonic unless they're called anharmonic, and are for each element's commonest isotope. Whether a mode shows in infrared absorption or Raman scattering isn't calculated. A light atom's force constants and own wavenumbers are with every other atom held, along its three principal axes, and aren't lines of a spectrum. Its quartiles are those of the wavenumbers among which its kinetic energy along that axis is shared once all atoms move. Inside the host's bands these are rough, since they rest mostly on the perfect crystal's force constants, and are no sharp lines. A small v is a vacancy.", "notes": ["The perfect host's force constants were calculated with the PAW file Ge_d_GW in place of Ge_d.", "HSE06 has no value for a mode that may mix strongly with others in that method, or that it found unstable.", "PBEsol has no value for a mode that may mix strongly with others in that method, or that it found unstable.", "RPBE has no value for a mode that may mix strongly with others in that method, or that it found unstable."], "structure_in_r²SCAN": {"shape": "One Ga lies 0.46 Å from a 4-fold site of Si, with 1 H at 1.69 Å and 3 Ge at 2.38 to 2.39 Å. One H lies between the sites, with 1 Ge at 1.56 Å and 1 Ga at 1.69 Å. Those two atoms are 1.69 Å apart.", "point_group": "Cs", "atoms_Å": {"H#1": "0.000 0.000 0.000", "Ge#2": "-0.972 -0.750 -0.970", "Ga#3": "0.889 1.133 0.891", "Si#4": "-2.186 0.892 -2.183", "Ge#5": "2.073 2.310 -0.812", "Si#6": "0.643 -1.975 -2.208", "Ge#7": "2.084 -0.561 2.086", "Ge#8": "-0.814 2.310 2.075", "Si#9": "-2.210 -1.975 0.646"}, "largest_force_left_eV/Å": 0.007}, "electrons_in_r²SCAN": {"net_spin_μB": 0, "least_gap_within_one_spin_at_the_k_point_eV": 1.33, "energies_of_other_net_spins_above_it_unrelaxed_with_64_sites_and_one_k_point_eV": {"2 μB": 1.31}}, "top_of_the_host's_phonon_bands_in_r²SCAN": "416 cm⁻¹, from the force constants of a perfect cell of 216 sites.", "local_modes": [{"r²SCAN_wavenumber_cm⁻¹": 2182, "degeneracy": 1, "lies": "425% above the host's phonon bands", "motion": "It mainly stretches Ge#2–H#1.", "shares_of_its_kinetic_energy": {"H#1": 0.99}, "moves_for_a_longest_of_1": {"H#1": "0.59 0.55 0.59"}, "changes_of_bonds_with_those_moves": {"H#1–Ge#2": 1.0, "H#1–Ga#3": -0.99}, "direction_of_H#1's_move": "2° from a ⟨111⟩ direction", "isotopes_in_r²SCAN": [{"change": "D in place of H at H#1", "wavenumber_cm⁻¹": 1548, "shift_cm⁻¹": -633.8, "ratio_of_H's_to_D's": 1.409}], "anharmonic_in_r²SCAN": {"fundamental_cm⁻¹": "not given, as the stretch pulls on the neighbours too hard for one coordinate to describe it, which makes its harmonic value rough too", "change_in_Ge#2–H#1_in_Å_and_energy_in_eV": ["-0.316 1.222", "-0.158 0.252", "0.000 0.000", "0.158 0.207", "0.316 0.860", "0.474 2.195"]}, "by_method_with_64_sites_and_one_k_point_cm⁻¹": {"r²SCAN": 2078, "HSE06": 2047, "PBEsol": 1885, "RPBE": 1927}, "methods'_range_as_%_of_their_mean": 9.7}, {"r²SCAN_wavenumber_cm⁻¹": 333, "degeneracy": 1, "lies": "in the gap between the host's phonon bands, from 244 to 345 cm⁻¹", "shares_of_its_kinetic_energy": {"H#1": 0.29, "Si#4": 0.11, "Si#6": 0.08, "Ge#2": 0.08, "Si#9": 0.08, "Ga#3": 0.08}, "moves_for_a_longest_of_1": {"H#1": "0.38 -0.85 0.37", "Ge#2": "-0.04 -0.01 -0.04", "Ga#3": "0.04 0.02 0.04", "Si#4": "0.05 0.10 0.05", "Si#6": "-0.03 -0.06 -0.08", "Si#9": "-0.08 -0.06 -0.03"}, "changes_of_bonds_with_those_moves": {"H#1–Ge#2": 0.12, "H#1–Ga#3": 0.23}, "direction_of_H#1's_move": "23° from a ⟨111⟩ direction", "isotopes_in_r²SCAN": [{"change": "D in place of H at H#1", "no_value": "It then mixes with other modes, or no longer counts as local."}], "note": "In a cell of 64 sites with one k-point it changed its shape, or by over 6%, so its value is less sure, and the methods aren't compared on it."}, {"r²SCAN_wavenumber_cm⁻¹": 294, "degeneracy": 1, "lies": "in the gap between the host's phonon bands, from 244 to 345 cm⁻¹", "motion": "It's mostly a motion of other atoms, with under a tenth of its kinetic energy on H#1.", "shares_of_its_kinetic_energy": {"Ga#3": 0.5, "Ge#5": 0.18, "Ge#8": 0.18, "H#1": 0.04}, "moves_for_a_longest_of_1": {"H#1": "0.70 0.00 -0.71", "Ga#3": "0.32 0.00 -0.32", "Ge#5": "-0.14 -0.13 0.18", "Si#6": "-0.05 -0.04 -0.04", "Ge#8": "-0.18 0.13 0.14", "Si#9": "0.04 0.04 0.05"}, "isotopes_in_r²SCAN": [{"change": "D in place of H at H#1", "wavenumber_cm⁻¹": 292, "shift_cm⁻¹": -2.1, "ratio_of_H's_to_D's": 1.007}], "by_method_with_64_sites_and_one_k_point_cm⁻¹": {"r²SCAN": 296, "HSE06": 296, "PBEsol": 292, "RPBE": 297}, "methods'_range_as_%_of_their_mean": 1.6}, {"r²SCAN_wavenumber_cm⁻¹": 287, "degeneracy": 1, "lies": "in the gap between the host's phonon bands, from 244 to 345 cm⁻¹", "motion": "It's mostly a motion of other atoms, with under a tenth of its kinetic energy on H#1.", "shares_of_its_kinetic_energy": {"Ga#3": 0.52, "Ge#7": 0.23, "Ge#8": 0.08, "Ge#5": 0.07}, "moves_for_a_longest_of_1": {"H#1": "0.35 -0.77 0.34", "Ge#2": "-0.10 -0.09 -0.10", "Ga#3": "-0.31 0.90 -0.29", "Si#4": "-0.03 0.02 -0.03", "Ge#5": "-0.16 -0.19 0.25", "Ge#7": "0.31 -0.48 0.31", "Ge#8": "0.26 -0.20 -0.17"}, "changes_of_bonds_with_those_moves": {"H#1–Ge#2": 0.23, "H#1–Ga#3": 0.45}}], "modes_above_the_bands_on_the_defect's_other_atoms": [{"r²SCAN_wavenumber_cm⁻¹": 431, "atom_with_the_largest_share": "Si (28%), 3.2 Å from the nearest light atom, with Ge at 2.38 Å, Ge at 2.39 Å, Ge at 2.40 Å and Ge at 2.40 Å"}], "light_atoms_in_r²SCAN": [{"atom": "H#1", "neighbours_Å": {"Ge#2": 1.565, "Ga#3": 1.694}, "angle_between_them_°": 167, "principal_axes": [{"axis": "-0.59 -0.55 -0.59", "force_constant_eV/Å²": 17.5, "own_wavenumber_cm⁻¹": 2175, "quartiles_cm⁻¹": [2180, 2180, 2180]}, {"axis": "0.40 -0.83 0.38", "force_constant_eV/Å²": 0.4, "own_wavenumber_cm⁻¹": 330, "quartiles_cm⁻¹": [200, 330, 410]}, {"axis": "-0.70 -0.01 0.71", "force_constant_eV/Å²": 0.19, "note": "It's nearly free or unstable this way, and far from harmonic."}], "harmonic_zero_point_energy_saved_by_D_meV": 48}], "bonds_by_method_with_64_sites_and_one_k_point_Å": {"H#1–Ge#2": {"r²SCAN": 1.578, "HSE06": 1.577, "PBEsol": 1.609, "RPBE": 1.598}}, "host_crystal": {"primitive_cell_Å": ["2.7734 -2.7734 0.0000", "-2.7734 0.0000 -2.7734", "2.7734 2.7734 0.0000"], "supercell_matrices": {"64 sites": [[2, 4, 2], [2, 0, 2], [2, 0, -2]]}}, "run_times": ["r²SCAN relaxation, force constants and local modes, in VASP, in the small cell, on a 2×2×2 k-mesh (65 atoms): 4,236 s on 32 vCPUs (AMD EPYC).", "r²SCAN relaxation and displacements, in VASP, in the small cell (65 atoms): 1,297 s on 16 vCPUs (AMD EPYC).", "HSE06 relaxation and displacements, in VASP, in the small cell (65 atoms): 1,816 s on 32 vCPUs (Intel Xeon).", "PBEsol relaxation and displacements, in VASP, in the small cell (65 atoms): 493 s on 16 vCPUs (Intel Xeon).", "RPBE relaxation and displacements, in VASP, in the small cell (65 atoms): 540 s on 16 vCPUs (AMD EPYC).", "r²SCAN single point at another spin, in VASP, in the small cell (65 atoms): 198 s on 16 vCPUs (AMD EPYC)."]}